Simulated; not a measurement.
{"formula": "La2Ni9Ge", "space_group": "Cmmm", "property": "magnetic ground state among collinear orders", "method": {"name": "r²SCAN", "program": "dft", "known_error": "On metals of V to Ni other than oxides and halides in our tests, it told rightly whether a magnet has a net moment or is an antiferromagnet in 82 of 96, made strong magnets' net moments 14% too large on average, and gave moments to 13 of 22 that have no magnetic order. Its competing phases and elements may have used any of our builds. Put on one zero, their energies agreed within 0.13 meV per atom in nine of ten, but about one magnetic run in fifty ended in another state."}, "notes": ["The moments are spins alone, and a site's is that within a sphere whose radius is about 0.4 of its atom's shortest bond.", "A label such as Ni1 counts that element's sites, in the structure's order.", "Moments that are too large can reverse the polarisation's sign, as they do in iron.", "In our tests r²SCAN made most magnetic metals' net moments too large, a few by over half. A weak moment can be several times too large, and even a large one may not be real."], "caution": "Some of these results are doubtful; see the notes after them.", "structure": {"cell": {"a": 5.055, "b": 8.487, "c": 7.955}, "sites": [["La", "4k", 0, 0, 0.2394], ["Ni", "2b", 0.5, 0, 0], ["Ni", "4e", 0.25, 0.25, 0], ["Ni", "4f", 0.25, 0.25, 0.5], ["Ni", "8n", 0, 0.3333, 0.2477], ["Ge", "2c", 0.5, 0, 0.5]], "relaxed_in": "r²SCAN", "starting_structure": "a guess, made by putting other elements into another crystal's structure, and relaxing or resizing it with learned potentials"}, "values": {"magnetic_order": "ferromagnetic", "kind_of_order_is_decided_in_this_method": true, "net_moment_μB_per_formula_unit": 1.53, "magnetisation_T": 0.1, "site_moments_μB": {"La": -0.04, "Ni1": 0.4, "Ni2": 0.32, "Ni3": 0.15, "Ni4": 0.16}, "spin_polarisation_at_fermi_level_percent": -52, "list_of_orders": [{"order": "parallel spins", "energy_meV_per_magnetic_atom": 0}, {"order": "spins opposed in all of the Ni4–Ni4 pairs at 4.01 Å", "energy_meV_per_magnetic_atom": 4.9}, {"order": "no moments", "energy_meV_per_magnetic_atom": 15.2}]}, "ground_state": {"method": "r²SCAN", "program": "dft", "energy_above_hull_meV_per_atom": 0}, "notes_on_the_results": {"notes": ["By their coarse meshes of k-points, the list's energies can be several meV off.", "The polarisation is averaged over about 0.1 eV, and is negative since it favours the minority spin.", "DFT often gives a metal weak moments that the real one lacks, so this one's may not be real.", "This is the lowest state found from 32 collinear starts. The list's distances and energies, per magnetic atom, are from rougher runs with fewer k-points, on the structure relaxed from parallel spins. With the full k-points, and relaxed only where that promised a gain, the best other state lies 4.9 meV per magnetic atom higher. The atoms that count as magnetic here are 1/3 of the Ni."]}}